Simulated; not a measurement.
{"formula": "CaSb2F12", "space_group": "P-1", "property": "infrared spectrum", "method": {"name": "r²SCAN+rVV10, from the harmonic vibrations at Γ and the Born charges, with the response to a field in r²SCAN", "program": "dft", "known_error": "In our tests of r²SCAN on 200 measured infrared and Raman lines of 41 crystals, half of the frequencies were within 1.6% and nine in ten within 7%, soft ones worst, but no intensity was compared with a measurement."}, "notes": ["By symmetry, the optical modes are 21Ag, seen in Raman spectra alone; and 21Au, seen in infrared spectra alone.", "Only a few kinds of bond are examined in naming a mode's motion, so it may also stretch others.", "The lines are at their harmonic, transverse frequencies. Stability away from Γ wasn't calculated. Intensities are areas, averaged over directions and for a mole of the formula as it's written. A relative one has the largest as 100, and is null where symmetry forbids the line. Only the main shares of the kinetic energy are given.", "The values leave out spin–orbit coupling.", "The remaining notes are on the crystal's structure and ground state.", "The gap of a halide in r²SCAN+rVV10 is typically 25 to 35% too narrow, by our tests."], "structure": {"cell": {"a": 5.076, "b": 5.645, "c": 8.608, "alpha": 105.23, "beta": 90.65, "gamma": 115.41}, "sites": [["Ca", "1a", 0, 0, 0], ["Sb", "2i", 0.2349, 0.4784, 0.7255], ["F", "2i", 0.1685, 0.741, 0.2862], ["F", "2i", 0.1938, 0.7225, 0.629], ["F", "2i", 0.2155, 0.7169, 0.9308], ["F", "2i", 0.2929, 0.2723, 0.8587], ["F", "2i", 0.2928, 0.2584, 0.5413], ["F", "2i", 0.3472, 0.2907, 0.216]], "relaxed_in": "r²SCAN+rVV10", "starting_structure": "a guess, made by putting other elements into another crystal's structure, and relaxing or resizing it with learned potentials"}, "values": {"infrared_active_lines": 21, "strongest_line_cm-1": 596, "its_intensity_km_per_mol": 450, "total_intensity_km_per_mol": 2973, "highest_polar_longitudinal_frequency_cm-1": 721, "lines": [{"frequency_cm-1": 51, "symmetry": "Au", "relative_intensity": 3, "raman_active": false, "kinetic_energy": "F 86%", "motion": "turns SbF₆ groups"}, {"frequency_cm-1": 64, "symmetry": "Ag", "relative_intensity": null, "raman_active": true, "kinetic_energy": "F 55%, Sb 45%", "motion": "shifts SbF₆ groups"}, {"frequency_cm-1": 68, "symmetry": "Ag", "relative_intensity": null, "raman_active": true, "kinetic_energy": "F 62%, Sb 38%", "motion": "shifts SbF₆ groups"}, {"frequency_cm-1": 73, "symmetry": "Au", "relative_intensity": 1, "raman_active": false, "kinetic_energy": "F 93%", "motion": "turns SbF₆ groups"}, {"frequency_cm-1": 78, "symmetry": "Ag", "relative_intensity": null, "raman_active": true, "kinetic_energy": "F 53%, Sb 47%", "motion": "shifts SbF₆ groups"}, {"frequency_cm-1": 84, "symmetry": "Au", "relative_intensity": 2, "raman_active": false, "kinetic_energy": "F 92%", "motion": "turns SbF₆ groups"}, {"frequency_cm-1": 110, "symmetry": "Ag", "relative_intensity": null, "raman_active": true, "kinetic_energy": "F 86%", "motion": "turns SbF₆ groups"}, {"frequency_cm-1": 118, "symmetry": "Ag", "relative_intensity": null, "raman_active": true, "kinetic_energy": "F 91%", "motion": "turns SbF₆ groups"}, {"frequency_cm-1": 146, "symmetry": "Ag", "relative_intensity": null, "raman_active": true, "kinetic_energy": "F 91%", "motion": "turns SbF₆ groups"}, {"frequency_cm-1": 158, "symmetry": "Au", "relative_intensity": 14, "raman_active": false, "kinetic_energy": "F 88%", "motion": "bends SbF₆ groups"}, {"frequency_cm-1": 161, "symmetry": "Au", "relative_intensity": 14, "raman_active": false, "kinetic_energy": "F 80%, Ca 19%", "motion": "bends SbF₆ groups"}, {"frequency_cm-1": 176, "symmetry": "Au", "relative_intensity": 15, "raman_active": false, "kinetic_energy": "F 78%, Ca 21%", "motion": "bends SbF₆ groups"}, {"frequency_cm-1": 188, "symmetry": "Ag", "relative_intensity": null, "raman_active": true, "kinetic_energy": "F 97%", "motion": "bends SbF₆ groups"}, {"frequency_cm-1": 192, "symmetry": "Ag", "relative_intensity": null, "raman_active": true, "kinetic_energy": "F 98%", "motion": "bends SbF₆ groups"}, {"frequency_cm-1": 200, "symmetry": "Au", "relative_intensity": 23, "raman_active": false, "kinetic_energy": "F 60%, Ca 36%", "motion": "bends SbF₆ groups"}, {"frequency_cm-1": 202, "symmetry": "Ag", "relative_intensity": null, "raman_active": true, "kinetic_energy": "F 95%", "motion": "bends SbF₆ groups"}, {"frequency_cm-1": 214, "symmetry": "Au", "relative_intensity": 28, "raman_active": false, "kinetic_energy": "F 56%, Ca 29%, Sb 15%", "motion": "bends SbF₆ groups"}, {"frequency_cm-1": 232, "symmetry": "Au", "relative_intensity": 37, "raman_active": false, "kinetic_energy": "F 79%", "motion": "bends SbF₆ groups"}, {"frequency_cm-1": 255, "symmetry": "Au", "relative_intensity": 22, "raman_active": false, "kinetic_energy": "F 66%, Sb 23%", "motion": "bends SbF₆ groups"}, {"frequency_cm-1": 261, "symmetry": "Ag", "relative_intensity": null, "raman_active": true, "kinetic_energy": "F 79%, Sb 21%", "motion": "bends SbF₆ groups"}, {"frequency_cm-1": 268, "symmetry": "Au", "relative_intensity": 12, "raman_active": false, "kinetic_energy": "F 80%", "motion": "bends SbF₆ groups"}, {"frequency_cm-1": 274, "symmetry": "Au", "relative_intensity": 20, "raman_active": false, "kinetic_energy": "F 80%, Sb 17%", "motion": "bends SbF₆ groups"}, {"frequency_cm-1": 275, "symmetry": "Ag", "relative_intensity": null, "raman_active": true, "kinetic_energy": "F 82%, Sb 18%", "motion": "bends SbF₆ groups"}, {"frequency_cm-1": 279, "symmetry": "Ag", "relative_intensity": null, "raman_active": true, "kinetic_energy": "F 91%", "motion": "bends SbF₆ groups"}, {"frequency_cm-1": 298, "symmetry": "Ag", "relative_intensity": null, "raman_active": true, "kinetic_energy": "F 99%", "motion": "bends SbF₆ groups"}, {"frequency_cm-1": 312, "symmetry": "Ag", "relative_intensity": null, "raman_active": true, "kinetic_energy": "F 93%", "motion": "bends SbF₆ groups"}, {"frequency_cm-1": 314, "symmetry": "Au", "relative_intensity": 21, "raman_active": false, "kinetic_energy": "Ca 47%, F 43%"}, {"frequency_cm-1": 327, "symmetry": "Au", "relative_intensity": 40, "raman_active": false, "kinetic_energy": "F 70%, Ca 22%", "motion": "bends SbF₆ groups"}, {"frequency_cm-1": 329, "symmetry": "Ag", "relative_intensity": null, "raman_active": true, "kinetic_energy": "F 89%", "motion": "bends SbF₆ groups"}, {"frequency_cm-1": 334, "symmetry": "Au", "relative_intensity": 24, "raman_active": false, "kinetic_energy": "F 74%, Ca 22%", "motion": "bends SbF₆ groups"}, {"frequency_cm-1": 514, "symmetry": "Ag", "relative_intensity": null, "raman_active": true, "kinetic_energy": "F 97%", "motion": "stretches Sb–F antisymmetrically"}, {"frequency_cm-1": 514, "symmetry": "Au", "relative_intensity": 51, "raman_active": false, "kinetic_energy": "F 96%", "motion": "stretches Sb–F antisymmetrically"}, {"frequency_cm-1": 533, "symmetry": "Au", "relative_intensity": 46, "raman_active": false, "kinetic_energy": "F 97%", "motion": "stretches Sb–F antisymmetrically"}, {"frequency_cm-1": 533, "symmetry": "Ag", "relative_intensity": null, "raman_active": true, "kinetic_energy": "F 98%", "motion": "stretches Sb–F antisymmetrically"}, {"frequency_cm-1": 596, "symmetry": "Au", "relative_intensity": 100, "raman_active": false, "kinetic_energy": "F 90%", "motion": "stretches Sb–F"}, {"frequency_cm-1": 623, "symmetry": "Ag", "relative_intensity": null, "raman_active": true, "kinetic_energy": "F 94%", "motion": "stretches Sb–F"}, {"frequency_cm-1": 663, "symmetry": "Au", "relative_intensity": 60, "raman_active": false, "kinetic_energy": "F 88%", "motion": "stretches Sb–F"}, {"frequency_cm-1": 663, "symmetry": "Ag", "relative_intensity": null, "raman_active": true, "kinetic_energy": "F 85%, Sb 15%", "motion": "stretches Sb–F antisymmetrically"}, {"frequency_cm-1": 671, "symmetry": "Au", "relative_intensity": 71, "raman_active": false, "kinetic_energy": "F 85%, Sb 15%", "motion": "stretches Sb–F antisymmetrically"}, {"frequency_cm-1": 672, "symmetry": "Ag", "relative_intensity": null, "raman_active": true, "kinetic_energy": "F 83%, Sb 17%", "motion": "stretches Sb–F antisymmetrically"}, {"frequency_cm-1": 691, "symmetry": "Au", "relative_intensity": 56, "raman_active": false, "kinetic_energy": "F 86%", "motion": "stretches Sb–F antisymmetrically"}, {"frequency_cm-1": 701, "symmetry": "Ag", "relative_intensity": null, "raman_active": true, "kinetic_energy": "F 82%, Sb 18%", "motion": "stretches Sb–F antisymmetrically"}]}, "ground_state": {"method": "r²SCAN+rVV10", "program": "dft", "energy_above_hull_meV_per_atom": 0, "magnetic_order": "none"}, "notes_on_the_results": {"notes": ["The Born charges, as means over directions and each element's atoms, are 2.48 for Ca, 4.08 for Sb and −0.89 for F. A line's dipole needn't follow from the mean Born charges, since their principal values run from −1.71 to −0.60 for F."]}, "run_times": {"this_property": ["r²SCAN+rVV10 finite-difference Γ-point phonons with their ground state (15 atoms, 48 k-points): 4.5 min on 16 vCPUs (Intel Xeon).", "r²SCAN DFPT permittivity and Born charges with their ground state (15 atoms, 48 k-points, further k-points of its own for the field's response): 14 s on 16 vCPUs (AMD EPYC).", "Together these used 75 vCPU-minutes."]}}